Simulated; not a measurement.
{"formula": "Sr6Pt(CN2)2N3", "space_group": "P2_12_12", "property": "magnetic ground state among collinear orders", "method": {"name": "r²SCAN", "program": "dft", "known_error": "On insulators without a U in our tests, it told rightly whether a magnet has a net moment or is an antiferromagnet in 124 of 135, missed measured ordered moments by 0.4 μB on average, and gave an order to 9 of 22 that really have none. Its competing phases and elements may have used one too. Put on one zero, their energies agreed within 0.13 meV per atom in nine of ten, but about one magnetic run in fifty ended in another state."}, "notes": ["The moments are spins alone, and a site's is that within a sphere whose radius is about 0.4 of its atom's shortest bond.", "A label such as N4 counts that element's sites, in the structure's order.", "The values with spin–orbit coupling rest on a further run, with no atom moved and the spins started along c. All the others leave it out."], "caution": "Some of these results are doubtful; see the notes after them.", "structure": {"cell": {"a": 9.993, "b": 14.636, "c": 3.845}, "sites": [["Sr", "4c", 0.0684, 0.3893, 0.4468], ["Sr", "4c", 0.1, 0.8344, -0.0082], ["Sr", "4c", 0.2439, 0.556, 0.9468], ["Pt", "2a", 0, 0, 0.5201], ["C", "4c", 0.2254, 0.2183, 0.6763], ["N", "2b", 0, 0.5, 0.9404], ["N", "4c", 0.1304, 0.2442, 0.8541], ["N", "4c", 0.1717, 0.6931, 0.4735], ["N", "4c", 0.1818, 0.9413, 0.5246]], "relaxed_in": "r²SCAN", "starting_structure": "a guess, made by putting other elements into another crystal's structure, and relaxing or resizing it with learned potentials"}, "values": {"magnetic_order": "antiferromagnetic", "kind_of_order_is_decided_in_this_method": false, "net_moment_μB_per_formula_unit": 0.0, "site_moments_μB": {"Pt": [0.28, -0.28], "N4": [0.24, -0.24]}, "with_spin_orbit": {"sizes_of_spin_moments_μB": {"Pt": 0.26, "N": {"from": 0.0, "to": 0.22}}}, "without_it_on_the_same_k_points": {"sizes_of_spin_moments_μB": {"Pt": 0.28, "N": {"from": 0.0, "to": 0.25}}}, "list_of_orders": [{"order": "the ground state's order (spins opposed in none of the Pt–Pt pairs at 3.84 Å and half at 8.87 Å)", "energy_meV_per_magnetic_atom": -15.7}, {"order": "spins opposed in all of the Pt–Pt pairs at 3.84 Å and half at 8.87 Å", "energy_meV_per_magnetic_atom": -6.5}, {"order": "parallel spins", "energy_meV_per_magnetic_atom": 0}, {"order": "spins opposed in none of the Pt–Pt pairs at 3.84 Å and all at 8.87 Å", "energy_meV_per_magnetic_atom": 2.4}]}, "ground_state": {"method": "r²SCAN", "program": "dft", "energy_above_hull_meV_per_atom": 0}, "notes_on_the_results": {"notes": ["By their coarse meshes of k-points, the list's energies can be several meV off.", "The magnetic order is undecided, since the lowest states are too close to rank with confidence. One of them has a net moment of 1.0 μB per formula unit, and the values are for another. Spins are parallel out to 7.69 Å, and opposed in half of the Pt–Pt pairs at 8.86 Å and in half at 9.60 Å. The spins form (100) layers 5.0 Å apart, two up and two down.", "This is the lowest state found from seven collinear starts. The list's distances and energies, per Pt, are from rougher runs with fewer k-points, on the structure to which parallel spins first relaxed. With the two compared states relaxed and with the full k-points, this state lies 0.4 meV per Pt below parallel spins. The list leaves out further states, from +8.6 up.", "Parallel spins gain 18.2 meV per Pt by a distortion that changes the crystal's symmetry, to which an opposed order led, and the comparison allows for that.", "In its magnetic order, a distortion shifts atoms by up to 0.02 Å, which is averaged out in the structure that is given.", "The ground state's band edges weren't searched for again with spin–orbit coupling, so its gap with that may be too wide.", "In r²SCAN, a gap as narrow as this crystal's is often half the real one, or less."]}}